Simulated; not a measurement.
{"property": "binding of a point defect to a dislocation", "host": "W", "host_structure": "bcc", "dislocation": "1/2⟨111⟩ screw dislocation", "burgers_vector": "1/2⟨111⟩, 2.73 Å long", "line": "⟨111⟩", "defect": "Y in place of W", "series": ["Substitutes for W, and its vacancy, at the 1/2⟨111⟩ screw dislocation in W, by defect", "Y in place of W at the dislocations of W, by dislocation", "Substitutional Y at the 1/2⟨111⟩ screw dislocation in bcc elements, by host"], "definition": "The defect's energy in the perfect crystal less that at its best place found at the core, each over the same cell without it, so that a positive value means attraction. The defect is defined by the atoms added and removed, and may take any shape.", "cell": "A periodic cell of 693 atoms, 8.2 Å long along the line, has two straight dislocations of opposite sign. Each lies 24 Å from the nearest other, and the cell was strained to cancel its mean normal stresses across the line, which leaves shear stresses of up to 0.2 GPa. One dislocation takes the defect.", "method": "Plane-wave PAW DFT in our DFT code, at 0 K, with no vibrations or spin–orbit coupling. Every run has a cutoff of 330 eV (the middle of its fade, and below the program's default for many elements), with our DFT code's larger frozen core for W, and Gaussian smearing of 0.25 eV. PBEsol relaxed the structures, at its own lattice. The values in r²SCAN and RPBE are single points on those, scaled to each one's own volume. Each supercell's energy follows our DFT code's search for lower electronic states, magnetic ones included. The reference is a perfect supercell of 216 atoms with the same length along the line. Forces are under 0.02 eV/Å, with the atoms over 11 Å across the line from the defect held, on a 1×1×2 k-mesh that is shifted by a quarter step. Half-shifted meshes of 2×2×8 and 3×3×8 in the two cells, run from the same moments with no new search, change PBEsol's binding by +0.04 eV, which is added to each method's value. They also decide between places within 0.08 eV.", "search": "At the core the learned potential PET-MAD made 22 relaxations, from unlike sites and from random leaps. DFT relaxed 4 structures: the lowest of those and some sites picked for their strain or bonding. The perfect crystal was searched likewise, with 1 in DFT.", "known_errors": "This kind of calculation narrowly missed its check against measurements. r²SCAN gave 9 of 13 bindings within a factor of 1.5 (median error 18%), while H in Al, N in Fe, O in Ta and Ag in Al were 36 to 70% too weak. Differences between like cases had 13 of 16 signs right, but a median error of 53%, where 50% was allowed. That covers only the hosts Al, Fe, Ni, Cu, Ag, Ta and W. In a test with embedded-atom potentials, this cell bound a vacancy 0% more strongly in W and 6% more strongly in Fe than a cell over twice as wide. In 5 DFT repeats, a line at least half as long again changed the binding by 0.015 eV (3%) on average. In 11 random cases, a search twice as wide and from another seed changed none by over 0.03 eV (3%). On nine bindings in Al, Cu, Mo and W, eight of them in smaller cells, r²SCAN in VASP differed by 0.012 eV (2%) on average, and by at most 0.035 eV (9%). On 27 in Al, Nb and Ta it differed by 0.029 eV (4%) on average, and most for Fe, whose moments differed too: by 0.12 eV (14%) in Ta, and by 0.23 eV in Nb, where our DFT code found no binding. In 58 tests of r²SCAN, PBEsol and RPBE on small cells, these settings gave forces within 0.5% of those at 600 eV with the default cores.", "binding_energy_eV": {"PBEsol": 0.46, "RPBE": 0.46}, "by_place": {"about": "PBEsol's binding at each unlike place that it relaxed, on the relaxations' mesh, plus the finer meshes' change of the best place's binding. So the other rows can be 0.1 eV off.", "columns": ["x from the core's middle (Å)", "y", "the clean site's volume (% over the crystal's)", "nearest atoms", "binding (eV)"], "rows": [[0.0, 1.4, 3.4, "12 W at 2.76–3.25 Å", 0.46], [2.5, 1.4, 1.4, "12 W at 2.74–3.29 Å", 0.42], [-12.9, -12.0, 0.1, "14 W at 2.79–3.19 Å", 0.06, "between the dislocations"], [-14.2, -9.7, 0.1, "14 W at 2.79–3.20 Å", 0.06]]}, "structures_in_PBEsol": {"about": "Of the main states. Atoms are given in Å from the guest, with z along the line, and at the core y normal to {110}. The crystal's nearest neighbours are 2.73 Å apart. A Löwdin charge depends on its basis, and suits only a comparison of the two places.", "clean_core": {"atoms_unlike_the_crystal's_by_common_neighbour_analysis_in_2.73_ang_of_line": {"other": 3}}, "at_the_core": {"ang_from_the_core's_middle": 1.4, "clean_site's_Voronoi_volume_percent_over_the_crystal's": 3.4, "nearest_atoms": "12 W at 2.76–3.25 Å", "ang_off_its_site": 0.03, "host_atoms_that_moved_over_0.3_bonds": 0, "Lowdin_charge_e": -0.42, "moment_added_to_the_cell_muB": 0.0, "atoms": ["Y 0.00 0.00 0.00", "W -2.73 0.02 -0.41", "W 2.73 0.02 0.42", "W -1.35 -2.33 -0.86", "W 1.36 -2.33 0.87", "W 0.06 0.05 -2.84", "W -0.05 0.05 2.84", "W 1.34 2.31 -1.10", "W -1.34 2.31 1.10", "W -1.30 2.29 -1.66", "W 1.30 2.29 1.67", "W 1.32 -2.29 -1.87", "W -1.32 -2.29 1.88", "W 2.65 0.02 -2.31", "W -2.65 0.03 2.31", "W -2.62 0.03 -3.14"]}, "in_the_perfect_crystal": {"nearest_atoms": "14 W at 2.79–3.18 Å", "ang_off_its_site": 0.0, "host_atoms_that_moved_over_0.3_bonds": 0, "Lowdin_charge_e": -0.44, "moment_added_to_the_cell_muB": 0.0, "atoms": ["Y 0.00 0.00 0.00", "W 0.00 0.00 -2.79", "W 0.00 0.00 2.79", "W 1.32 2.28 -0.93", "W 1.32 -2.28 -0.93", "W -1.32 -2.28 0.93", "W -1.32 2.28 0.93", "W 2.64 0.00 0.93", "W -2.64 0.00 -0.93", "W -1.30 2.25 -1.84", "W 2.60 0.00 -1.84", "W 1.30 -2.25 1.84", "W -2.60 0.00 1.84", "W 1.30 2.25 1.84", "W -1.30 -2.25 -1.84"]}}, "run_times": ["PBEsol relaxation of the host alone in the dipole's cell, with a search for lower electronic states, in our DFT code (693 atoms): 180 s on one H200.", "a search of a defect's sites and shapes, with the learned potential PET-MAD, 2 runs (216 to 693 atoms): 73 to 87 s each on 16 vCPUs (AMD EPYC).", "PBEsol relaxation of the defect in the dipole's cell, with a search for lower electronic states, in our DFT code, 4 runs (693 atoms): 169 to 180 s each on one H100.", "PBEsol single point of the host alone in the dipole's cell, on a finer mesh, in our DFT code (693 atoms): 131 s on one H100.", "PBEsol single point of the defect in the dipole's cell, on a finer mesh, in our DFT code, 2 runs (693 atoms): 203 to 207 s each on one H100.", "r²SCAN single point of the defect in the dipole's cell, with a search for lower electronic states, in our DFT code (693 atoms): 266 s on one H100.", "r²SCAN single point of the host alone in the dipole's cell, with a search for lower electronic states, in our DFT code (693 atoms): 254 s on one H200.", "RPBE single point of the defect in the dipole's cell, with a search for lower electronic states, in our DFT code (693 atoms): 148 s on one H100.", "RPBE single point of the host alone in the dipole's cell, with a search for lower electronic states, in our DFT code (693 atoms): 140 s on one H200.", "PBEsol relaxation of the host alone in the perfect supercell, with a search for lower electronic states, in our DFT code (216 atoms): 1,036 s on 8 vCPUs (AMD EPYC).", "PBEsol relaxation of the defect in the perfect supercell, with a search for lower electronic states, in our DFT code (216 atoms): 1,786 s on 8 vCPUs (Intel Xeon).", "PBEsol single point of the host alone in the perfect supercell, on a finer mesh, in our DFT code (216 atoms): 25 s on one H200.", "PBEsol single point of the defect in the perfect supercell, on a finer mesh, in our DFT code (216 atoms): 24 s on one H100.", "r²SCAN single point of the defect in the perfect supercell, with a search for lower electronic states, in our DFT code (216 atoms): 29 s on one H100.", "r²SCAN single point of the host alone in the perfect supercell, with a search for lower electronic states, in our DFT code (216 atoms): 1,299 s on 8 vCPUs (AMD EPYC).", "RPBE single point of the defect in the perfect supercell, with a search for lower electronic states, in our DFT code (216 atoms): 20 s on one H100.", "RPBE single point of the host alone in the perfect supercell, with a search for lower electronic states, in our DFT code (216 atoms): 767 s on 8 vCPUs (AMD EPYC)."]}